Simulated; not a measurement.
{"formula": "Y3Cu4Al7", "space_group": "C2/m", "property": "plasma frequency and Fermi velocity", "method": {"name": "r²SCAN", "program": "The DFT code and BoltzTraP2 26.3.1", "known_error": "In our tests on 28 metals, its plasma frequencies missed the measured ones by 13% in the median and were mostly too high, most of all in the magnets Fe and FeSn, at 1.7 and 2.6 times the measured."}, "notes": ["BoltzTraP2 interpolated the bands from 614 irreducible k-points. The sums over the Fermi surface are at 300 K, without spin–orbit coupling. The plasma frequency is Drude's, unscreened. All electrons are taken to have one mean free path λ, which isn't calculated. Correlations that make electrons heavier are left out."], "values": {"plasma_frequency_eV": 3.45, "rms_fermi_velocity_1e5_m_per_s": 4.75, "resistivity_times_mean_free_path_1e-16_ohm_m2": 20.7, "lowest_plasma_frequency_eV": 3.13, "highest_plasma_frequency_eV": 3.98, "resistivity_times_mean_free_path_along_best_axis_1e-16_ohm_m2": 16.2, "resistivity_times_mean_free_path_along_worst_axis_1e-16_ohm_m2": 24.6}, "structure": {"cell": {"a": 15.576, "b": 4.194, "c": 9.581, "beta": 128.16}, "sites": [["Y", "2a", 0, 0, 0], ["Y", "4i", 0.305, 0, 0.3116], ["Cu", "4i", 0.3424, 0, 0.7044], ["Cu", "4i", 0.4966, 0, 0.2953], ["Al", "2c", 0, 0, 0.5], ["Al", "4i", 0.1328, 0, 0.8541], ["Al", "4i", 0.138, 0, 0.4098], ["Al", "4i", 0.3432, 0, 0.9647]], "relaxed_in": "r²SCAN", "starting_structure": "a guess, made by putting other elements into another crystal's structure, and relaxing or resizing it with learned potentials"}, "ground_state": {"method": "r²SCAN", "program": "dft", "energy_above_hull_meV_per_atom": 73, "magnetic_order": "none"}, "notes_on_the_results": {"notes": ["The plasma frequency is 3.98 eV along b, 3.17 at 19° from c and 3.13 at 19° from the normal to the bc plane, with a root mean square of 3.45. On their own k-mesh, these sums have 0.35 states per eV and atom at the Fermi level.", "The resistivity times λ is 16.2 × 10⁻¹⁶ Ω m² along b, 23.6 at 18° from c and 24.6 at 18° from the normal to the bc plane, with a harmonic mean of 20.7."]}, "run_times": {"this_property": ["r²SCAN single point with band energies, 5 runs (14 atoms, 192 k-points): from 12 s (bands at 85 k-points) to 21 s (bands at 614 k-points) on 16 vCPUs (AMD EPYC), summing to 84 s.", "BoltzTraP2, band interpolation and Boltzmann transport, 3 runs (14 atoms, 7 bands): from 3 s (238 irreducible k-points) to 7 s (614 irreducible k-points) on 4 vCPUs (AMD EPYC), summing to 15 s.", "Together these used 23 vCPU-minutes."]}}